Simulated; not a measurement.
{"material": "Pmn2₁ Te₂SO₇(010) on P4₂/mnm GeO₂(100)", "family": "junctions of semiconductors and insulators", "design": {"substrate": "GeO2", "film": "Te2SO7", "fit": 1}, "method": "One abrupt interface between two stoichiometric slabs in vacuum, at 0 K, with the film strained to the substrate. Each crystal was relaxed beforehand in r²SCAN+rVV10 in VASP. The learned potential PET-MAD ranked its faces and endings, and with D3 chose the arrangement, and but for a ferromagnet set the film's thinning and inner displacements and each slab's far face, which DFT holds as they are. r²SCAN+rVV10 in our DFT code (PAW, 480 eV, dipole correction) relaxed up to 6 Å on each side of the interface, and the same atoms of each slab alone, for up to three pairs of endings. The values are those of the pair with the highest work of separation less what its two cuts cost in the potential. Band edges are those of the unstrained bulk crystals in HSE06, plus any spin–orbit shift from r²SCAN in VASP, lined up by the atoms' potentials in each slab's middle, and followed to the interface along any field there.", "check_against_measurements": {"summary": "The valence offsets were compared with published measurements on 103 pairs, whatever face was measured, and the conduction offsets on 40, many of them derived from measured gaps. They were 0.91 and 0.93 eV off (root mean square). Half of the valence offsets were within 0.38 eV, but 19 missed by over 1 eV, and the worst by 3.9 eV. Sorted afterwards, those with a face that is said to be made neutral by a partly filled plane, or with a warning of a field, did no better than predicting no change, and those with a gap of over 6 eV were about 1.2 eV off. The work and the dipole are unchecked. About a fifth of the library was added after this comparison: most of its magnets, ordered alloys and semimetals, every crystal of over 24 atoms, and those with Pr, Nd or a noble gas.", "properties": {"valence offset": {"bar": "missed, with a mean error in a change of 0.92 eV, against a bar of 0.35 and 1.76 for predicting no change", "least_change_taken_as_resolved": "0.95 eV"}, "conduction offset": {"bar": "missed, with a mean error in a change of 0.70 eV, against a bar of 0.35 and 1.42 for predicting no change", "least_change_taken_as_resolved": "0.95 eV"}}}, "warnings": ["Nothing tests whether the two crystals would react, or whether this interface could be grown. Other faces, endings or oxygen contents can give very different values."], "substrate": {"formula": "GeO2", "space_group": "P4_2/mnm", "lattice_lengths_A": [4.4, 4.4, 2.875], "face": "(100)", "cells_in_the_ending": 1, "outer_planes_before_relaxing": "O, Ge at 0.9 Å, O at 1.7 Å, O at 2.2 Å", "hse06_gap_eV": 3.75, "spin_orbit_coupling_included": true, "bare_ionisation_energy_eV": 9.57, "bare_electron_affinity_eV": 5.82}, "film": {"formula": "Te2SO7", "space_group": "Pmn2_1", "lattice_lengths_A": [8.824, 6.931, 4.598], "face": "(010)", "cells_in_the_ending": 1, "outer_planes_before_relaxing": "O, SO₂ at 1.5 Å, O at 2.4 Å", "hse06_gap_eV": 4.83, "spin_orbit_coupling_included": true, "bare_ionisation_energy_eV": 9.21, "bare_electron_affinity_eV": 4.39}, "fit": "1 cell of Te₂SO₇(010) on 3 of GeO₂(100), with [001] along [010], in 37.9 Å² and 132 atoms; the film is strained by −2.2% and −4.3% in the plane and +2.9% along its normal", "values": {"valence_offset_eV": -0.94, "conduction_offset_eV": 0.13, "work_of_separation_J_per_m2": 0.25, "shortest_distance_across_A": 2.2, "interface_dipole_eV": -1.3, "alignment": "between types I and II, as the two conduction edges are nearly level"}, "standard_errors": {}, "definitions": {"valence_offset_eV": "The film's valence edge less the substrate's.", "conduction_offset_eV": "The film's conduction edge less the substrate's.", "work_of_separation_J_per_m2": "The energy to part the interface into two relaxed slabs, with the film still strained.", "shortest_distance_across_A": "The shortest distance between an atom of the substrate and one of the film.", "interface_dipole_eV": "How far joining raises the film's levels against the substrate's, from where a common vacuum level puts them."}, "search": ["the learned potential PET-MAD, with D3's dispersion, relaxed 32 placings, and has a work of separation of 0.21 J/m² for this one", "GeO₂ ends, before relaxing and in one cell of its face, in O, Ge at 0.9 Å, O at 1.7 Å, O at 2.2 Å", "Te₂SO₇ ends, before relaxing and in one cell of its face, in O, SO₂ at 1.5 Å, O at 2.4 Å"], "other_endings": [], "bonding": "shortest distance across 2.20 Å (O–Ge, the film's atom first); contacts within 1.17 times their covalent radii and 0.7 Å of both atoms' shortest: none", "structure": {"cell_A": [[0.0, 4.4, 0.0], [-8.626, 0.0, 0.0], [0.0, 0.0, 56.0]], "symbols": "O Ge O O Ge O O Ge O O Ge O O Ge O O Ge O O Ge O O Ge O O Ge O O Ge O O Ge O O Ge O O Ge O O Ge O O Ge O O Ge O O Ge O O Ge O O Ge O O Ge O O Ge O O Ge O O Ge O O Ge O O S O O O Te Te O O O O O O Te Te O O O O S S O O O O Te Te O O O O O O Te Te O O O O S S O O O O Te Te O O O O O O Te Te O O O S O", "substrate_atoms": 72, "positions_from_the_learned_potential_A": [[-5.75, 1.6, 7.12], [-4.31, 2.12, 8.1], [-5.75, 3.2, 8.87], [-4.31, 0.92, 9.48], [-5.75, 0.0, 10.29], [-4.31, 3.54, 11.14], [-5.75, 1.34, 11.65], [-4.31, 2.2, 12.5], [-5.75, 3.06, 13.35], [-4.31, 0.86, 13.84], [-5.75, 0.0, 14.7], [-4.31, 3.54, 15.55], [-5.75, 1.34, 16.04], [-4.31, 2.2, 16.9], [-5.75, 3.06, 17.75], [-4.31, 0.86, 18.24], [-5.75, 0.0, 19.1], [-4.31, 3.54, 19.94], [-5.75, 1.35, 20.46], [-4.32, 2.21, 21.32], [-5.75, 3.12, 22.14], [-4.3, 0.98, 22.72], [-5.75, 4.37, 23.58], [-4.26, 3.73, 24.43], [-2.88, 1.6, 7.12], [-1.44, 2.12, 8.1], [-2.88, 3.2, 8.87], [-1.44, 0.92, 9.48], [-2.88, 0.0, 10.29], [-1.44, 3.54, 11.14], [-2.88, 1.34, 11.65], [-1.44, 2.2, 12.5], [-2.88, 3.06, 13.35], [-1.44, 0.86, 13.84], [-2.88, 0.0, 14.7], [-1.44, 3.54, 15.55], [-2.88, 1.34, 16.04], [-1.44, 2.2, 16.9], [-2.88, 3.06, 17.75], [-1.44, 0.86, 18.24], [-2.88, 0.0, 19.1], [-1.44, 3.54, 19.93], [-2.88, 1.34, 20.44], [-1.44, 2.18, 21.27], [-2.86, 3.11, 22.09], [-1.44, 0.99, 22.7], [-2.87, 4.31, 23.46], [-1.44, 3.82, 24.46], [-0.0, 1.6, 7.12], [-7.19, 2.12, 8.1], [-8.63, 3.2, 8.87], [-7.19, 0.92, 9.48], [-8.63, 0.0, 10.29], [-7.19, 3.54, 11.14], [-0.0, 1.34, 11.65], [-7.19, 2.2, 12.5], [0.0, 3.06, 13.35], [-7.19, 0.86, 13.84], [0.0, 0.0, 14.7], [-7.19, 3.54, 15.55], [0.0, 1.34, 16.04], [-7.19, 2.2, 16.9], [0.0, 3.06, 17.75], [-7.19, 0.86, 18.24], [0.0, 0.0, 19.1], [-7.19, 3.54, 19.94], [-8.62, 1.34, 20.44], [-7.18, 2.21, 21.32], [-0.01, 3.11, 22.09], [-7.2, 0.98, 22.72], [-0.0, 4.31, 23.46], [-7.23, 3.73, 24.43], [-1.41, 3.13, 48.88], [-1.42, 3.71, 47.59], [-2.65, 0.16, 47.36], [-0.19, 0.15, 47.35], [-1.43, 2.7, 46.46], [-3.16, 1.26, 45.54], [-8.32, 1.27, 45.52], [-3.87, 3.99, 44.93], [-7.62, 4.0, 44.9], [-1.43, 0.68, 44.91], [-5.75, 2.88, 43.48], [-3.35, 1.78, 43.57], [-8.16, 1.8, 43.55], [-3.98, 3.47, 42.96], [-7.51, 3.47, 42.94], [-1.45, 3.29, 41.85], [-5.72, 0.52, 41.81], [-4.53, 2.43, 40.98], [-6.98, 2.41, 40.99], [-5.74, 1.59, 40.8], [-1.44, 3.81, 40.49], [-2.67, 0.22, 40.3], [-0.22, 0.25, 40.3], [-1.41, 2.75, 39.47], [-5.77, 1.07, 39.44], [-3.22, 1.28, 38.37], [-8.3, 1.31, 38.31], [-3.84, 3.97, 37.79], [-7.79, 3.96, 37.72], [-1.46, 0.77, 37.8], [-5.77, 2.95, 36.35], [-3.49, 1.76, 36.43], [-8.14, 1.77, 36.37], [-3.98, 3.5, 35.84], [-7.52, 3.49, 35.78], [-1.45, 3.29, 34.71], [-5.72, 0.52, 34.67], [-4.53, 2.43, 33.85], [-6.98, 2.41, 33.85], [-5.74, 1.59, 33.66], [-1.44, 3.81, 33.35], [-2.67, 0.22, 33.17], [-0.22, 0.25, 33.17], [-1.41, 2.75, 32.34], [-5.75, 1.06, 32.3], [-3.2, 1.28, 31.23], [-8.29, 1.29, 31.22], [-3.81, 3.99, 30.6], [-7.68, 4.0, 30.59], [-1.44, 0.72, 30.68], [-5.75, 2.95, 29.24], [-3.33, 1.8, 29.25], [-8.17, 1.81, 29.24], [-4.0, 3.47, 28.63], [-7.5, 3.48, 28.62], [-5.75, 0.33, 27.29], [-4.5, 2.32, 26.88], [-7.0, 2.32, 26.88], [-5.75, 1.59, 26.5], [-5.75, 1.44, 25.07]], "relaxed_positions_A": [[-5.75, 1.6, 7.12], [-4.31, 2.12, 8.1], [-5.75, 3.2, 8.87], [-4.31, 0.92, 9.48], [-5.75, 0.0, 10.29], [-4.31, 3.54, 11.14], [-5.75, 1.34, 11.65], [-4.31, 2.2, 12.5], [-5.75, 3.06, 13.35], [-4.31, 0.86, 13.84], [-5.75, 0.0, 14.7], [-4.31, 3.54, 15.55], [-5.75, 1.34, 16.04], [-4.31, 2.2, 16.9], [-5.75, 3.06, 17.75], [-4.31, 0.86, 18.24], [-5.75, 0.0, 19.1], [-4.31, 3.54, 19.95], [-5.75, 1.35, 20.45], [-4.32, 2.2, 21.31], [-5.75, 3.12, 22.13], [-4.31, 0.98, 22.71], [-5.75, 4.35, 23.54], [-4.27, 3.74, 24.43], [-2.88, 1.6, 7.12], [-1.44, 2.12, 8.1], [-2.88, 3.2, 8.87], [-1.44, 0.92, 9.48], [-2.88, 0.0, 10.29], [-1.44, 3.54, 11.14], [-2.88, 1.34, 11.65], [-1.44, 2.2, 12.5], [-2.88, 3.06, 13.35], [-1.44, 0.86, 13.84], [-2.88, 0.0, 14.7], [-1.44, 3.54, 15.55], [-2.88, 1.34, 16.04], [-1.44, 2.2, 16.9], [-2.88, 3.06, 17.75], [-1.44, 0.86, 18.24], [-2.88, 0.0, 19.1], [-1.44, 3.54, 19.94], [-2.88, 1.34, 20.44], [-1.44, 2.19, 21.27], [-2.86, 3.11, 22.1], [-1.44, 0.98, 22.7], [-2.87, 4.31, 23.46], [-1.44, 3.82, 24.47], [-0.0, 1.6, 7.12], [-7.19, 2.12, 8.1], [-8.63, 3.2, 8.87], [-7.19, 0.92, 9.48], [-8.63, 0.0, 10.29], [-7.19, 3.54, 11.14], [-0.0, 1.34, 11.65], [-7.19, 2.2, 12.5], [0.0, 3.06, 13.35], [-7.19, 0.86, 13.84], [0.0, 0.0, 14.7], [-7.19, 3.54, 15.55], [0.0, 1.34, 16.04], [-7.19, 2.2, 16.9], [0.0, 3.06, 17.75], [-7.19, 0.86, 18.24], [0.0, 0.0, 19.1], [-7.19, 3.54, 19.95], [-8.62, 1.34, 20.44], [-7.18, 2.2, 21.31], [-0.01, 3.11, 22.1], [-7.2, 0.98, 22.71], [-0.0, 4.31, 23.46], [-7.23, 3.74, 24.43], [-1.42, 3.22, 48.91], [-1.43, 3.8, 47.62], [-2.66, 0.25, 47.39], [-0.2, 0.25, 47.38], [-1.43, 2.79, 46.49], [-3.17, 1.35, 45.57], [-8.33, 1.36, 45.56], [-3.87, 4.08, 44.96], [-7.63, 4.09, 44.93], [-1.44, 0.78, 44.94], [-5.75, 2.98, 43.51], [-3.35, 1.87, 43.6], [-8.17, 1.89, 43.58], [-3.98, 3.56, 42.99], [-7.52, 3.56, 42.97], [-1.46, 3.38, 41.88], [-5.73, 0.62, 41.84], [-4.54, 2.52, 41.01], [-6.98, 2.5, 41.02], [-5.75, 1.68, 40.83], [-1.44, 3.9, 40.52], [-2.68, 0.31, 40.33], [-0.23, 0.34, 40.34], [-1.42, 2.84, 39.5], [-5.78, 1.16, 39.47], [-3.22, 1.37, 38.4], [-8.3, 1.4, 38.34], [-3.84, 4.06, 37.82], [-7.8, 4.06, 37.75], [-1.47, 0.86, 37.83], [-5.77, 3.04, 36.38], [-3.49, 1.85, 36.46], [-8.14, 1.86, 36.4], [-3.99, 3.59, 35.87], [-7.53, 3.58, 35.81], [-1.46, 3.38, 34.74], [-5.73, 0.62, 34.7], [-4.54, 2.52, 33.88], [-6.98, 2.5, 33.88], [-5.75, 1.68, 33.69], [-1.44, 3.9, 33.38], [-2.68, 0.31, 33.2], [-0.23, 0.34, 33.2], [-1.42, 2.84, 32.37], [-5.75, 1.15, 32.33], [-3.21, 1.38, 31.24], [-8.3, 1.38, 31.23], [-3.81, 4.09, 30.62], [-7.7, 4.09, 30.61], [-1.44, 0.84, 30.69], [-5.75, 3.08, 29.28], [-3.36, 1.9, 29.28], [-8.15, 1.9, 29.27], [-4.01, 3.57, 28.66], [-7.5, 3.57, 28.64], [-5.75, 0.46, 27.41], [-4.51, 2.43, 26.92], [-6.99, 2.43, 26.92], [-5.75, 1.68, 26.55], [-5.75, 1.46, 25.14]], "largest_force_eV_per_A": 0.043}, "run_times": ["structure search with the learned potential PET-MAD and D3 (132 atoms): 517 s on 16 vCPUs (AMD EPYC).", "r²SCAN+rVV10 potentials and edges of a bulk crystal in our DFT code, 2 runs (6 to 20 atoms): 4 to 8 s each on 16 vCPUs (AMD EPYC).", "HSE06 band edges of a bulk crystal in our DFT code, 2 runs (6 to 20 atoms): 5 to 12 s each on 16 vCPUs (AMD EPYC, Intel Xeon).", "r²SCAN+rVV10 relaxation of a slab in our DFT code, 3 runs (60 to 132 atoms): 51 to 1,973 s each on 16 vCPUs (AMD EPYC, Intel Xeon).", "r²SCAN+rVV10 single point of a slab in our DFT code, 3 runs (60 to 132 atoms): 35 to 459 s each on 16 vCPUs (AMD EPYC)."]}